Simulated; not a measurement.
{"material": "R-3c IrF₃(10-11) on Pmc2₁ AlGaN₂(010) [wurtzite (10-10)]", "family": "junctions of semiconductors and insulators", "design": {"substrate": "AlGaN2", "film": "IrF3", "fit": 1}, "method": "One abrupt interface between two stoichiometric slabs in vacuum, at 0 K, with the film strained to the substrate. Indices are on the axes of each space group's standard setting. Each crystal was relaxed beforehand in r²SCAN+rVV10 in VASP. The learned potential PET-MAD ranked its faces and endings, and with D3 chose the arrangement, and but for magnetic metals and some other magnets set the film's thinning and inner displacements and each slab's far face, which DFT holds as they are. r²SCAN+rVV10 in our DFT code (PAW, 480 eV, dipole correction) relaxed up to 6 Å on each side of the interface, and the same atoms of each slab alone, for up to three pairs of endings. The values are those of the pair with the highest work of separation less the cost of its two cuts, which is the potential's less what the bare slabs gain in DFT. That pair's bare film is then compared, by its shape, with a table, made once beforehand, of the substrates that this library's calculations relaxed for the same cut of its face. Here the most like of them lies clearly above the lowest in a cell that tiles this one, of those with no more paired anions. So the film is also started from that lowest slab, strained to fit, and relaxed and run in the same way as the search's. It ends 0.36 J/m² lower, so the work of separation, the film's bare levels and the dipole are that film's. The field that carries the film's band edges to the interface in the joined cell is still fitted with the search's own film. Band edges are those of the unstrained bulk crystals in HSE06, plus any spin–orbit shift, lined up by the atoms' potentials in each slab's middle, and followed to the interface along any field there. The spin–orbit shifts of AlGaN₂ and IrF₃ are from r²SCAN in VASP.", "check_against_measurements": {"summary": "The valence offsets were compared with published measurements on 103 pairs, whatever face was measured, and the conduction offsets on 40, many of them derived from measured gaps. They were 0.91 and 0.93 eV off (root mean square). Half of the valence offsets were within 0.38 eV, but 19 missed by over 1 eV, and the worst by 3.9 eV. Sorted afterwards, those with a face that is said to be made neutral by a partly filled plane, or with a warning of a field, did no better than predicting no change, and those with a gap of over 6 eV were about 1.2 eV off. The work and the dipole are unchecked. About a fifth of the library was added after this comparison: most of its magnets, ordered alloys and semimetals, every crystal of over 24 atoms, and those with Pr, Nd or a noble gas.", "properties": {"valence offset": {"bar": "missed, with a mean error in a change of 0.92 eV, against a bar of 0.35 and 1.76 for predicting no change", "least_change_taken_as_resolved": "0.95 eV"}, "conduction offset": {"bar": "missed, with a mean error in a change of 0.70 eV, against a bar of 0.35 and 1.42 for predicting no change", "least_change_taken_as_resolved": "0.95 eV"}}}, "known_limit": "Our DFT code often warns that a k-mesh, which is shifted off Γ, lacks the crystal's symmetry. For 107 bulk crystals with that warning, the HSE06 gaps were within 0.1 eV of VASP's. Its effect on the slabs is untested.", "warnings": ["Under this face, AlGaN₂'s ordered cell has planes with unlike shares of Ga and Al, where a random alloy's are alike. So its bare levels and the values belong to this ordering and ending, and needn't be the alloy's.", "AlGaN₂ is a small ordered cell, which stands for a crystal whose mixed atoms are usually disordered. Its gap and band edges may differ from a random one's by a few tenths of an eV.", "Nothing tests how far the two crystals would react in time, or whether this interface could be grown. Other faces, endings or oxygen contents can give very different values."], "caution": "Some of these results are doubtful; see the notes after them.", "substrate": {"formula": "AlGaN2", "space_group": "Pmc2_1", "lattice_lengths_A": [3.141, 5.435, 5.088], "face": "(010)", "cells_in_the_ending": 1, "outer_planes_before_relaxing": "GaN, AlN at 0.9 Å, AlN at 2.7 Å", "on_the_relaxed_bare_face": "each element's outermost atom lies at a depth of 0.0 Å for N, 0.2 Å for Ga and 0.8 Å for Al", "hse06_gap_eV": 4.39, "r2scan_rvv10_gap_without_spin_orbit_coupling_eV": 3.55, "spin_orbit_coupling_included": true, "bare_ionisation_energy_eV": 6.84, "bare_electron_affinity_eV": 2.45}, "film": {"formula": "IrF3", "space_group": "R-3c", "lattice_lengths_A": [4.888, 4.888, 13.604], "face": "(10-11)", "cells_in_the_ending": 2, "outer_planes_before_relaxing": "IrF₂, F₂ at 1.0 Å, Ir₂F₂ at 1.9 Å, F₂ at 2.3 Å", "on_the_relaxed_bare_face": "each element's outermost atom lies at a depth of 0.0 Å for F and 1.2 Å for Ir", "note": "The lattice lengths are the unstrained crystal's, and the bare levels the strained film's.", "hse06_gap_eV": 3.23, "r2scan_rvv10_gap_without_spin_orbit_coupling_eV": 1.74, "spin_orbit_coupling_included": true, "bare_ionisation_energy_eV": 8.09, "bare_electron_affinity_eV": 4.86}, "fit": "2 cells of IrF₃(10-11) on 3 of AlGaN₂(010), with [1-210] along [001], in 47.9 Å² and 168 atoms; the film is strained by +4.1% and −0.8% in the plane and −1.6% along its normal", "values": {"valence_offset_eV": 0.26, "conduction_offset_eV": -0.9, "work_of_separation_J_per_m2": 1.53, "shortest_distance_across_A": 1.88, "interface_dipole_eV": 1.51, "alignment": "straddling (type I), with the lower conduction edge in IrF₃ and the higher valence edge in IrF₃"}, "standard_errors": {}, "definitions": {"valence_offset_eV": "The film's valence edge less the substrate's.", "conduction_offset_eV": "The film's conduction edge less the substrate's.", "work_of_separation_J_per_m2": "The energy to part the interface into two relaxed slabs, with the film still strained.", "shortest_distance_across_A": "The shortest distance between an atom of the substrate and one of the film.", "interface_dipole_eV": "How far joining raises the film's levels against the substrate's, from where a common vacuum level puts them."}, "search": ["the learned potential PET-MAD, with D3's dispersion, relaxed 32 placings, and has a work of separation of 1.84 J/m² for this one, against its own bare slabs", "AlGaN₂ ends, before relaxing and in one cell of its face, in GaN, AlN at 0.9 Å, AlN at 2.7 Å", "IrF₃(10-11) is made neutral by a partly filled outer plane, and ends, before relaxing and in 2 cells of its face, in IrF₂, F₂ at 1.0 Å, Ir₂F₂ at 1.9 Å, F₂ at 2.3 Å", "AlGaN₂'s indices are on its ordered cell's axes, and its (010) is the (10-10) face of its parent wurtzite"], "other_endings": [], "bonding": "shortest distance across 1.88 Å (F–Ga, the film's atom first); contacts within 1.17 times their covalent radii and 0.7 Å of both atoms' shortest: F–Ga 6.3 per nm² at 1.88–2.03 Å, Ir–N 4.2 per nm² at 1.97–2.08 Å, F–Al 2.1 per nm² at 2.05 Å, Ir–Al 2.1 per nm² at 2.58 Å", "structure": {"cell_A": [[0.0, 5.088, 0.0], [-9.424, 0.0, 0.0], [0.0, 0.0, 53.76]], "symbols": "Ga N Al N N Al N Ga Ga N Al N N Al N Ga Ga N Al N N Al N Ga Ga N Al N N Al N Ga Ga N Al N N Al N Ga Ga N Al N N Al N Ga Ga N Al N N Al N Ga Ga N Al N N Al N Ga Ga N Al N N Al N Ga Ga N Al N N Al N Ga Ga N Al N N Al N Ga Ga N Al N N Al N Ga Ir F F F F F F Ir Ir F F F F F F Ir Ir F F F F F F Ir Ir F F F F F F Ir Ir F F F F F F Ir Ir F F F F F F Ir Ir F F F F F F Ir Ir F F F F F F Ir Ir F F F F F F Ir", "substrate_atoms": 96, "positions_from_the_learned_potential_A": [[-6.28, 0.17, 7.4], [-6.28, 1.96, 7.19], [-4.71, 2.53, 7.95], [-4.71, 4.42, 8.05], [-4.71, 1.89, 9.79], [-4.71, 0.01, 9.87], [-6.28, 4.5, 10.7], [-6.28, 2.53, 10.72], [-6.28, 0.0, 12.56], [-6.28, 1.96, 12.59], [-4.71, 2.54, 13.46], [-4.71, 4.43, 13.5], [-4.71, 1.89, 15.22], [-4.71, 0.0, 15.26], [-6.28, 4.51, 16.13], [-6.28, 2.55, 16.16], [-6.28, 0.0, 17.99], [-6.28, 1.96, 18.02], [-4.71, 2.54, 18.89], [-4.71, 4.43, 18.93], [-4.71, 1.89, 20.66], [-4.71, 0.0, 20.7], [-6.28, 4.51, 21.57], [-6.28, 2.55, 21.6], [-6.26, 0.01, 23.38], [-6.26, 1.96, 23.45], [-4.68, 2.55, 24.36], [-4.77, 4.44, 24.37], [-4.7, 1.85, 26.17], [-4.78, 5.07, 26.21], [-6.45, 4.49, 26.94], [-6.31, 2.6, 26.83], [-3.14, 0.17, 7.4], [-3.14, 1.96, 7.19], [-1.57, 2.53, 7.95], [-1.57, 4.42, 8.05], [-1.57, 1.89, 9.79], [-1.57, 0.01, 9.87], [-3.14, 4.5, 10.7], [-3.14, 2.53, 10.72], [-3.14, 0.0, 12.56], [-3.14, 1.96, 12.59], [-1.57, 2.54, 13.46], [-1.57, 4.43, 13.5], [-1.57, 1.89, 15.22], [-1.57, 0.0, 15.26], [-3.14, 4.51, 16.13], [-3.14, 2.55, 16.16], [-3.14, 0.0, 17.99], [-3.14, 1.96, 18.02], [-1.57, 2.54, 18.89], [-1.57, 4.43, 18.93], [-1.57, 1.89, 20.66], [-1.57, 0.0, 20.7], [-3.14, 4.51, 21.57], [-3.14, 2.55, 21.6], [-3.13, 5.07, 23.49], [-3.13, 1.96, 23.48], [-1.57, 2.55, 24.37], [-1.52, 4.44, 24.42], [-1.54, 1.85, 26.16], [-1.56, 5.06, 26.32], [-3.2, 4.32, 26.63], [-3.11, 2.55, 27.07], [-0.0, 0.17, 7.4], [-9.42, 1.96, 7.19], [-7.85, 2.53, 7.95], [-7.85, 4.42, 8.05], [-7.85, 1.89, 9.79], [-7.85, 0.01, 9.87], [-0.0, 4.5, 10.7], [-0.0, 2.53, 10.72], [0.0, 0.0, 12.56], [0.0, 1.96, 12.59], [-7.85, 2.54, 13.46], [-7.85, 4.43, 13.5], [-7.85, 1.89, 15.22], [-7.85, 0.0, 15.26], [0.0, 4.51, 16.13], [0.0, 2.55, 16.16], [0.0, 0.0, 17.99], [0.0, 1.96, 18.02], [-7.85, 2.54, 18.89], [-7.85, 4.43, 18.93], [-7.85, 1.89, 20.66], [-7.85, 0.0, 20.7], [0.0, 4.51, 21.57], [0.0, 2.55, 21.6], [-0.04, 0.01, 23.4], [-0.02, 1.96, 23.44], [-7.86, 2.57, 24.22], [-7.86, 4.44, 24.23], [-7.85, 1.88, 25.98], [-7.85, 0.04, 25.93], [-9.24, 4.42, 26.98], [-9.37, 2.52, 26.92], [-0.78, 3.94, 45.24], [-2.49, 0.05, 45.5], [-7.45, 2.53, 45.63], [-0.11, 5.03, 46.57], [-4.59, 1.89, 45.04], [-2.07, 2.69, 44.29], [-7.22, 4.95, 44.65], [-8.25, 3.46, 44.23], [-3.28, 1.07, 43.98], [-9.07, 1.68, 43.7], [-4.42, 4.54, 43.66], [-1.87, 0.11, 42.84], [-6.56, 2.83, 42.97], [-8.76, 4.35, 42.46], [-4.0, 1.94, 42.32], [-0.3, 0.96, 41.97], [-5.04, 3.62, 41.99], [-1.32, 2.66, 41.62], [-6.11, 0.22, 41.7], [-8.21, 1.85, 40.99], [-3.53, 4.44, 40.93], [-0.95, 0.14, 40.26], [-5.66, 2.69, 40.26], [-6.73, 1.01, 39.97], [-2.02, 3.55, 39.97], [-7.81, 4.41, 39.68], [-3.09, 1.87, 39.68], [-0.54, 2.66, 38.97], [-5.25, 0.12, 38.97], [-7.39, 1.87, 38.28], [-2.68, 4.42, 38.28], [-8.47, 3.55, 37.98], [-3.75, 1.01, 37.98], [-0.11, 0.15, 37.69], [-4.83, 2.69, 37.69], [-6.97, 4.44, 36.99], [-2.26, 1.9, 36.99], [-9.12, 2.69, 36.29], [-4.41, 0.14, 36.29], [-5.49, 3.55, 35.99], [-0.77, 1.01, 35.99], [-6.56, 1.87, 35.7], [-1.85, 4.41, 35.7], [-8.71, 0.12, 34.99], [-4.0, 2.66, 34.99], [-6.15, 4.42, 34.3], [-1.43, 1.87, 34.3], [-7.22, 1.01, 34.01], [-2.51, 3.55, 34.01], [-8.29, 2.69, 33.71], [-3.58, 0.15, 33.71], [-5.69, 1.85, 33.01], [-1.03, 4.46, 32.98], [-7.85, 0.15, 32.32], [-3.15, 2.68, 32.31], [-4.18, 0.98, 32.0], [-8.93, 3.58, 32.0], [-5.22, 4.35, 31.68], [-0.65, 1.98, 31.59], [-7.43, 2.61, 31.11], [-2.67, 0.14, 30.97], [-4.75, 1.85, 30.31], [-9.38, 4.59, 30.21], [-5.91, 3.44, 30.05], [-1.28, 1.08, 29.86], [-6.78, 0.12, 29.96], [-2.52, 2.41, 29.0], [-4.49, 4.15, 28.96], [-9.31, 1.99, 28.76], [-6.36, 2.08, 28.62], [-1.87, 0.09, 28.32], [-7.89, 4.54, 28.44]], "relaxed_positions_A": [[-6.28, 0.17, 7.4], [-6.28, 1.96, 7.19], [-4.71, 2.53, 7.95], [-4.71, 4.42, 8.05], [-4.71, 1.89, 9.79], [-4.71, 0.01, 9.87], [-6.28, 4.5, 10.7], [-6.28, 2.53, 10.72], [-6.28, 0.0, 12.56], [-6.28, 1.96, 12.59], [-4.71, 2.54, 13.46], [-4.71, 4.43, 13.5], [-4.71, 1.89, 15.22], [-4.71, 0.0, 15.26], [-6.28, 4.51, 16.13], [-6.28, 2.55, 16.16], [-6.28, 0.0, 17.99], [-6.28, 1.96, 18.02], [-4.71, 2.54, 18.89], [-4.71, 4.43, 18.93], [-4.71, 1.89, 20.66], [-4.71, 0.0, 20.7], [-6.28, 4.51, 21.57], [-6.28, 2.55, 21.6], [-6.26, 0.01, 23.38], [-6.26, 1.96, 23.46], [-4.68, 2.54, 24.36], [-4.77, 4.43, 24.37], [-4.69, 1.83, 26.16], [-4.77, 5.05, 26.21], [-6.44, 4.47, 26.94], [-6.3, 2.58, 26.83], [-3.14, 0.17, 7.4], [-3.14, 1.96, 7.19], [-1.57, 2.53, 7.95], [-1.57, 4.42, 8.05], [-1.57, 1.89, 9.79], [-1.57, 0.01, 9.87], [-3.14, 4.5, 10.7], [-3.14, 2.53, 10.72], [-3.14, 0.0, 12.56], [-3.14, 1.96, 12.59], [-1.57, 2.54, 13.46], [-1.57, 4.43, 13.5], [-1.57, 1.89, 15.22], [-1.57, 0.0, 15.26], [-3.14, 4.51, 16.13], [-3.14, 2.55, 16.16], [-3.14, 0.0, 17.99], [-3.14, 1.96, 18.02], [-1.57, 2.54, 18.89], [-1.57, 4.43, 18.93], [-1.57, 1.89, 20.66], [-1.57, 0.0, 20.7], [-3.14, 4.51, 21.57], [-3.14, 2.55, 21.6], [-3.13, 5.06, 23.49], [-3.13, 1.95, 23.48], [-1.57, 2.55, 24.37], [-1.52, 4.44, 24.43], [-1.53, 1.84, 26.16], [-1.58, 5.04, 26.33], [-3.2, 4.31, 26.65], [-3.11, 2.54, 27.08], [-0.0, 0.17, 7.4], [-9.42, 1.96, 7.19], [-7.85, 2.53, 7.95], [-7.85, 4.42, 8.05], [-7.85, 1.89, 9.79], [-7.85, 0.01, 9.87], [-0.0, 4.5, 10.7], [-0.0, 2.53, 10.72], [0.0, 0.0, 12.56], [0.0, 1.96, 12.59], [-7.85, 2.54, 13.46], [-7.85, 4.43, 13.5], [-7.85, 1.89, 15.22], [-7.85, 0.0, 15.26], [0.0, 4.51, 16.13], [0.0, 2.55, 16.16], [0.0, 0.0, 17.99], [0.0, 1.96, 18.02], [-7.85, 2.54, 18.89], [-7.85, 4.43, 18.93], [-7.85, 1.89, 20.66], [-7.85, 0.0, 20.7], [0.0, 4.51, 21.57], [0.0, 2.55, 21.6], [-0.04, 0.01, 23.4], [-0.02, 1.96, 23.44], [-7.86, 2.56, 24.23], [-7.86, 4.43, 24.23], [-7.86, 1.89, 25.99], [-7.84, 0.04, 25.92], [-9.22, 4.45, 26.98], [-9.38, 2.51, 26.96], [-0.79, 3.94, 45.26], [-2.5, 0.04, 45.53], [-7.46, 2.52, 45.65], [-0.11, 5.03, 46.6], [-4.59, 1.89, 45.07], [-2.08, 2.69, 44.32], [-7.22, 4.95, 44.67], [-8.26, 3.46, 44.25], [-3.29, 1.07, 44.0], [-9.08, 1.68, 43.72], [-4.43, 4.54, 43.68], [-1.87, 0.11, 42.86], [-6.57, 2.82, 42.99], [-8.76, 4.35, 42.48], [-4.0, 1.94, 42.34], [-0.3, 0.96, 42.0], [-5.05, 3.62, 42.01], [-1.33, 2.66, 41.65], [-6.12, 0.21, 41.72], [-8.22, 1.85, 41.02], [-3.53, 4.44, 40.95], [-0.95, 0.14, 40.29], [-5.66, 2.69, 40.29], [-6.74, 1.0, 39.99], [-2.03, 3.55, 39.99], [-7.81, 4.41, 39.7], [-3.1, 1.87, 39.7], [-0.54, 2.66, 38.99], [-5.25, 0.12, 38.99], [-7.4, 1.87, 38.3], [-2.69, 4.41, 38.3], [-8.47, 3.55, 38.0], [-3.76, 1.01, 38.0], [-0.12, 0.14, 37.71], [-4.83, 2.69, 37.71], [-6.98, 4.44, 37.01], [-2.27, 1.9, 37.01], [-9.13, 2.69, 36.31], [-4.42, 0.14, 36.31], [-5.49, 3.55, 36.02], [-0.78, 1.0, 36.02], [-6.56, 1.87, 35.72], [-1.85, 4.41, 35.72], [-8.72, 0.12, 35.01], [-4.01, 2.66, 35.01], [-6.15, 4.41, 34.32], [-1.44, 1.87, 34.32], [-7.22, 1.01, 34.03], [-2.51, 3.55, 34.03], [-8.3, 2.69, 33.73], [-3.58, 0.14, 33.73], [-5.69, 1.86, 33.03], [-1.03, 4.46, 33.01], [-7.86, 0.14, 32.35], [-3.15, 2.68, 32.32], [-4.18, 0.99, 32.03], [-8.94, 3.56, 32.03], [-5.27, 4.39, 31.74], [-0.63, 1.95, 31.65], [-7.45, 2.6, 31.12], [-2.67, 0.15, 31.01], [-4.72, 1.9, 30.35], [-9.44, 4.57, 30.28], [-5.9, 3.47, 30.11], [-1.29, 1.1, 29.9], [-6.86, 0.12, 29.99], [-2.5, 2.46, 29.02], [-4.47, 4.26, 29.09], [-9.31, 2.01, 28.8], [-6.32, 2.14, 28.65], [-1.88, 0.13, 28.35], [-7.89, 4.53, 28.43]], "largest_force_eV_per_A": 0.031}, "notes_on_the_results": {"warnings": ["The slab of IrF₃ carries a field, by which its levels are put 0.30 eV lower at the interface than in its middle. The values are less sure for that.", "Alone, the slab of IrF₃ has states deep in its gap, as a face that isn't fully reconstructed does. Its bare levels, the dipole and the work may therefore be far from a real surface's, and so may the line-up where the crystals hardly bond.", "The joined cell has next to no gap in r²SCAN, so the offsets depend on how the states there are filled.", "The joined cell has rearranged, moving an atom of Ir in IrF₃ by 1.6 Å, and another search could end elsewhere.", "The crystals have begun to react or mix, and the values include that. These atoms have lost at least half of their shortest bonds to their own crystal, and are bonded to the other: 1 F of IrF₃ (from Ir to Ga).", "Alone, the slab of IrF₃ has rearranged, moving an atom of F by 1.8 Å. Its bare levels are that slab's, and the work is measured against it.", "The joined cell is the search's own, and wasn't started again from the lower bare film, so it may not be the lowest. A lower one would have a higher work, and could have another line-up and dipole.", "The comparison with measurements had each search's own bare slabs and joined cell, so it doesn't test a work that is found this way."]}, "run_times": ["structure search with the learned potential PET-MAD and D3 (168 atoms): 529 s on 16 vCPUs (AMD EPYC).", "r²SCAN+rVV10 potentials and edges of a bulk crystal in our DFT code, 2 runs (8 atoms): 5 s each on 16 vCPUs (AMD EPYC).", "HSE06 band edges of a bulk crystal in our DFT code, 2 runs (8 atoms): 7 to 9 s each on 16 vCPUs (AMD EPYC).", "r²SCAN+rVV10 relaxation of a slab in our DFT code, 3 runs (72 to 168 atoms): 74 to 815 s each on 16 vCPUs (AMD EPYC, Intel Xeon).", "r²SCAN+rVV10 single point of a slab in our DFT code, 3 runs (72 to 168 atoms): 35 to 137 s each on 16 vCPUs (AMD EPYC, Intel Xeon).", "r²SCAN+rVV10 relaxation of the film that starts from the table's slab in our DFT code (72 atoms): 219 s on 16 vCPUs (Intel Xeon).", "r²SCAN+rVV10 single point of the film that starts from the table's slab in our DFT code (72 atoms): 50 s on 16 vCPUs (Intel Xeon).", "HSE06 band edges of AlGaN₂, at listed points and over the zone, in our DFT code (8 atoms): 20 s on 16 vCPUs (Intel Xeon).", "HSE06 band edges of IrF₃, at listed points and over the zone, in our DFT code (8 atoms): 14 s on 16 vCPUs (Intel Xeon)."]}